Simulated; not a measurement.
{"formula": "Y3MgNi14", "space_group": "R3m", "property": "magnetic ground state among collinear orders", "method": {"name": "r²SCAN", "program": "dft", "known_error": "On metals of V to Ni other than oxides and halides in our tests, it told rightly whether a magnet has a net moment or is an antiferromagnet in 82 of 96, made strong magnets' net moments 14% too large on average, and gave moments to 13 of 22 that have no magnetic order. Its competing phases and elements may have used any of our builds. Put on one zero, their energies agreed within 0.13 meV per atom in nine of ten, but about one magnetic run in fifty ended in another state."}, "notes": ["The moments are spins alone, and a site's is that within a sphere whose radius is about 0.4 of its atom's shortest bond.", "A label such as Y1 counts that element's sites, in the structure's order.", "Moments that are too large can reverse the polarisation's sign, as they do in iron.", "In our tests r²SCAN made most magnetic metals' net moments too large, a few by over half. A weak moment can be several times too large, and even a large one may not be real."], "caution": "Some of these results are doubtful; see the notes after them.", "values": {"magnetic_order": "ferromagnetic", "kind_of_order_is_decided_in_this_method": false, "net_moment_μB_per_formula_unit": 4.17, "magnetisation_T": 0.2, "site_moments_μB": {"Y1": -0.07, "Y2": -0.07, "Y3": -0.06, "Ni1": 0.35, "Ni2": 0.37, "Ni3": 0.26, "Ni4": 0.37, "Ni5": 0.35, "Ni6": 0.34, "Ni7": 0.49, "Ni8": 0.35}, "spin_polarisation_at_fermi_level_percent": -44, "list_of_orders": [{"order": "parallel spins", "energy_meV_per_magnetic_atom": 0}, {"order": "spins opposed in all of the Ni6–Ni8 pairs at 4.24 Å (0.4 μB on only 93% of the Ni)", "energy_meV_per_magnetic_atom": 2.6}, {"order": "no moments", "energy_meV_per_magnetic_atom": 19.1}]}, "structure": {"cell": {"a": 4.86, "c": 35.54}, "sites": [["Y", "3a", 0, 0, 0], ["Y", "3a", 0, 0, 0.0997], ["Y", "3a", 0, 0, 0.2054], ["Mg", "3a", 0, 0, 0.2978], ["Ni", "3a", 0, 0, 0.4285], ["Ni", "3a", 0, 0, 0.539], ["Ni", "3a", 0, 0, 0.6501], ["Ni", "3a", 0, 0, 0.7617], ["Ni", "3a", 0, 0, 0.8727], ["Ni", "9b", 0.1657, 0.8343, 0.3737], ["Ni", "9b", 0.1668, 0.8332, 0.4841], ["Ni", "9b", 0.1668, 0.8332, 0.5944]], "relaxed_in": "r²SCAN", "starting_structure": "a guess, made by putting other elements into another crystal's structure, and relaxing or resizing it with learned potentials"}, "ground_state": {"method": "r²SCAN", "program": "dft", "energy_above_hull_meV_per_atom": 3}, "notes_on_the_results": {"notes": ["By their coarse meshes of k-points, the list's energies can be several meV off.", "The polarisation is averaged over about 0.1 eV, and is negative since it favours the minority spin.", "The magnetic order is undecided, since the lowest states are too close to rank with confidence. One of them has opposed spins and no net moment, and the values are for another. DFT often gives a metal weak moments that the real one lacks, so this one's may not be real.", "This is the lowest state found from 14 collinear starts. The list's distances and energies, per Ni, are from rougher runs with fewer k-points, on the structure relaxed from parallel spins. With the full k-points, and relaxed only where that promised a gain, the best other state lies 2.2 meV per Ni higher."]}}